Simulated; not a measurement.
{"material": "I4₁/amd ZrSiO₄(100) on I-42m Cu₂CdSnTe₄(101)", "family": "junctions of semiconductors and insulators", "design": {"substrate": "Cu2CdSnTe4", "film": "ZrSiO4", "fit": 1}, "method": "One abrupt interface between two stoichiometric slabs in vacuum, at 0 K, with the film strained to the substrate. Indices are on the axes of each space group's standard setting. Each crystal was relaxed beforehand in r²SCAN+rVV10 in VASP. The learned potential PET-MAD ranked its faces and endings, and with D3 chose the arrangement, and but for magnetic metals and some other magnets set the film's thinning and inner displacements and each slab's far face, which DFT holds as they are. r²SCAN+rVV10 in our DFT code (PAW, 480 eV, dipole correction) relaxed up to 6 Å on each side of the interface, and the same atoms of each slab alone, for up to three pairs of endings. The values are those of the pair with the highest work of separation less the cost of its two cuts, which is the potential's less what the bare slabs gain in DFT. Band edges are those of the unstrained bulk crystals in HSE06, plus any spin–orbit shift from r²SCAN in VASP, lined up by the atoms' potentials in each slab's middle, and followed to the interface along any field there.", "check_against_measurements": {"summary": "The valence offsets were compared with published measurements on 103 pairs, whatever face was measured, and the conduction offsets on 40, many of them derived from measured gaps. They were 0.91 and 0.93 eV off (root mean square). Half of the valence offsets were within 0.38 eV, but 19 missed by over 1 eV, and the worst by 3.9 eV. Sorted afterwards, those with a face that is said to be made neutral by a partly filled plane, or with a warning of a field, did no better than predicting no change, and those with a gap of over 6 eV were about 1.2 eV off. The work and the dipole are unchecked. About a fifth of the library was added after this comparison: most of its magnets, ordered alloys and semimetals, every crystal of over 24 atoms, and those with Pr, Nd or a noble gas.", "properties": {"valence offset": {"bar": "missed, with a mean error in a change of 0.92 eV, against a bar of 0.35 and 1.76 for predicting no change", "least_change_taken_as_resolved": "0.95 eV"}, "conduction offset": {"bar": "missed, with a mean error in a change of 0.70 eV, against a bar of 0.35 and 1.42 for predicting no change", "least_change_taken_as_resolved": "0.95 eV"}}}, "known_limit": "Our DFT code often warns that a k-mesh, which is shifted off Γ, lacks the crystal's symmetry. For 107 bulk crystals with that warning, the HSE06 gaps were within 0.1 eV of VASP's. Its effect on the slabs is untested.", "warnings": ["Spin–orbit coupling may close or invert Cu₂CdSnTe₄'s gap, which these edges don't allow for, so they may be out by a few tenths of an eV.", "Nothing tests how far the two crystals would react in time, or whether this interface could be grown. Other faces, endings or oxygen contents can give very different values."], "caution": "Some of these results are doubtful; see the notes after them.", "substrate": {"formula": "Cu2CdSnTe4", "space_group": "I-42m", "lattice_lengths_A": [6.214, 6.214, 12.35], "face": "(101)", "cells_in_the_ending": 1, "outer_planes_before_relaxing": "Te, Sn at 0.6 Å, Te at 1.2 Å, Cu at 2.0 Å", "on_the_relaxed_bare_face": "each element's outermost atom lies at a depth of 0.0 Å for Te, 1.0 Å for Sn, 1.8 Å for Cu and 3.2 Å for Cd", "hse06_gap_eV": 0.51, "r2scan_rvv10_gap_without_spin_orbit_coupling_eV": 0.17, "spin_orbit_coupling_included": true, "bare_ionisation_energy_eV": 5.12, "bare_electron_affinity_eV": 4.6}, "film": {"formula": "ZrSiO4", "space_group": "I4_1/amd", "lattice_lengths_A": [6.605, 6.605, 5.99], "face": "(100)", "cells_in_the_ending": 1, "outer_planes_before_relaxing": "O₂, Zr₂Si₂O₄ at 1.2 Å, O₂ at 2.4 Å", "on_the_relaxed_bare_face": "each element's outermost atom lies at a depth of 0.0 Å for O, 1.0 Å for Si and 1.2 Å for Zr", "note": "The lattice lengths are the unstrained crystal's, and the bare levels the strained film's.", "hse06_gap_eV": 6.49, "r2scan_rvv10_gap_without_spin_orbit_coupling_eV": 5.27, "spin_orbit_coupling_included": true, "bare_ionisation_energy_eV": 8.84, "bare_electron_affinity_eV": 2.35}, "fit": "2 cells of ZrSiO₄(100) on 2 of Cu₂CdSnTe₄(101), with [001] along [010], in 85.9 Å² and 208 atoms; the film is strained by +4.7% and +3.7% in the plane and −1.9% along its normal", "values": {"valence_offset_eV": -3.89, "conduction_offset_eV": 2.09, "work_of_separation_J_per_m2": 0.49, "shortest_distance_across_A": 2.23, "interface_dipole_eV": -0.16, "alignment": "straddling (type I), with the lower conduction edge in Cu₂CdSnTe₄ and the higher valence edge in Cu₂CdSnTe₄"}, "standard_errors": {}, "definitions": {"valence_offset_eV": "The film's valence edge less the substrate's.", "conduction_offset_eV": "The film's conduction edge less the substrate's.", "work_of_separation_J_per_m2": "The energy to part the interface into two relaxed slabs, with the film still strained.", "shortest_distance_across_A": "The shortest distance between an atom of the substrate and one of the film.", "interface_dipole_eV": "How far joining raises the film's levels against the substrate's, from where a common vacuum level puts them."}, "search": ["the learned potential PET-MAD, with D3's dispersion, relaxed 32 placings of 2 pairs of endings, and has a work of separation of 0.56 J/m² for this one", "Cu₂CdSnTe₄ ends, before relaxing and in one cell of its face, in Te, Sn at 0.6 Å, Te at 1.2 Å, Cu at 2.0 Å", "ZrSiO₄ ends, before relaxing and in one cell of its face, in O₂, Zr₂Si₂O₄ at 1.2 Å, O₂ at 2.4 Å"], "other_endings": ["in the same DFT with Cu₂CdSnTe₄ ending in Cu, Te at 0.8 Å, Cd at 1.4 Å, Te at 2.0 Å, which ranks 0.10 J/m² behind: valence offset −3.89 eV, conduction offset +2.09 eV, dipole −0.22 eV and work of separation 0.39 J/m², with a bare ionisation energy of 5.18 eV for Cu₂CdSnTe₄ and O–Cu nearest across (its joined cell's furthest atom, of Cu, moved 1.94 Å; less sure, for a rearranged joined cell and a rearranged bare slab)"], "bonding": "shortest distance across 2.23 Å (O–Sn, the film's atom first); contacts within 1.17 times their covalent radii and 0.7 Å of both atoms' shortest: O–Sn 2.3 per nm² at 2.23–2.28 Å, O–Te 1.2 per nm² at 2.37 Å, Zr–Te 2.3 per nm² at 2.99–3.38 Å, Zr–Sn 1.2 per nm² at 3.27 Å", "structure": {"cell_A": [[6.214, 0.0, 0.0], [0.0, 13.825, 0.0], [0.0, 0.0, 56.0]], "symbols": "Cu Te Cd Te Cu Te Sn Te Cu Te Cd Te Cu Te Sn Te Cu Te Cd Te Cu Te Sn Te Cu Te Cd Te Cu Te Sn Te Cu Te Cd Te Cu Te Sn Te Cu Te Cd Te Cu Te Sn Te Cu Te Cd Te Cu Te Sn Te Cu Te Cd Te Cu Te Sn Te O O Zr Zr Si Si O O O O O O O O Zr Zr Si Si O O O O O O O O Zr Zr Si Si O O O O O O O O Zr Zr Si Si O O O O O O O O Zr Zr Si Si O O O O O O O O Zr Zr Si Si O O O O O O O O Zr Zr Si Si O O O O O O O O Zr Zr Si Si O O O O O O O O Zr Zr Si Si O O O O O O O O Zr Zr Si Si O O O O O O O O Zr Zr Si Si O O O O O O O O Zr Zr Si Si O O O O O O", "substrate_atoms": 64, "positions_from_the_learned_potential_A": [[3.39, 5.9, 8.41], [2.05, 0.39, 7.54], [0.6, 2.09, 9.1], [1.41, 4.84, 9.41], [5.99, 6.87, 9.94], [4.62, 1.74, 10.85], [3.13, 4.05, 11.47], [4.64, 6.31, 12.07], [0.0, 1.29, 12.85], [1.57, 3.18, 13.63], [0.0, 5.45, 14.24], [4.67, 0.81, 14.85], [3.11, 2.69, 15.62], [4.65, 4.58, 16.42], [3.11, 6.84, 17.01], [1.54, 2.19, 17.6], [0.0, 4.09, 18.4], [1.57, 5.97, 19.18], [3.11, 1.33, 19.79], [4.67, 3.6, 20.4], [3.11, 5.48, 21.17], [1.54, 0.46, 21.97], [0.0, 2.72, 22.56], [1.54, 4.98, 23.15], [6.18, 6.84, 23.98], [4.57, 1.92, 24.61], [3.08, 4.25, 25.41], [4.66, 6.59, 26.05], [0.12, 1.21, 26.26], [1.57, 2.98, 27.31], [5.62, 4.46, 28.18], [5.01, 0.71, 28.35], [0.28, 12.81, 8.41], [5.16, 7.3, 7.54], [3.71, 9.01, 9.1], [4.52, 11.76, 9.41], [2.88, 13.78, 9.94], [1.51, 8.65, 10.85], [0.03, 10.96, 11.47], [1.53, 13.22, 12.07], [3.11, 8.21, 12.85], [4.67, 10.09, 13.63], [3.11, 12.36, 14.24], [1.57, 7.72, 14.85], [0.0, 9.6, 15.62], [1.54, 11.5, 16.42], [0.0, 13.76, 17.01], [4.65, 9.1, 17.6], [3.11, 11.0, 18.4], [4.67, 12.88, 19.18], [0.0, 8.24, 19.79], [1.57, 10.51, 20.4], [0.0, 12.39, 21.17], [4.65, 7.38, 21.97], [3.11, 9.64, 22.56], [4.65, 11.9, 23.15], [3.11, 13.77, 23.93], [1.47, 8.81, 24.69], [6.02, 10.99, 25.52], [1.64, 13.09, 25.9], [3.17, 8.64, 26.55], [4.52, 10.36, 27.8], [2.89, 12.7, 28.42], [0.47, 7.12, 28.09], [4.8, 10.88, 48.45], [5.75, 0.51, 48.46], [1.24, 0.51, 47.29], [3.09, 10.88, 47.29], [6.07, 10.88, 47.43], [4.48, 0.51, 47.43], [0.98, 12.11, 47.45], [3.36, 13.1, 47.45], [0.98, 9.65, 47.45], [3.36, 8.65, 47.45], [5.54, 0.51, 46.1], [5.01, 10.88, 46.1], [1.8, 0.51, 45.28], [2.54, 10.88, 45.29], [4.5, 10.88, 44.08], [6.05, 0.51, 44.08], [2.97, 0.51, 44.09], [1.37, 10.88, 44.09], [4.04, 8.68, 44.08], [0.3, 9.63, 44.08], [4.04, 13.09, 44.08], [0.3, 12.13, 44.08], [2.5, 10.88, 42.89], [1.84, 0.51, 42.89], [4.95, 10.88, 42.04], [5.61, 0.51, 42.04], [1.38, 0.51, 40.84], [2.96, 10.88, 40.84], [6.09, 10.88, 40.84], [4.46, 0.51, 40.84], [0.95, 12.13, 40.84], [3.38, 13.09, 40.84], [0.95, 9.64, 40.84], [3.39, 8.67, 40.84], [5.61, 0.51, 39.65], [4.94, 10.88, 39.65], [1.84, 0.51, 38.8], [2.5, 10.88, 38.8], [4.49, 10.88, 37.6], [6.06, 0.51, 37.6], [2.98, 0.51, 37.6], [1.36, 10.88, 37.6], [4.06, 8.67, 37.6], [0.28, 9.64, 37.6], [4.06, 13.09, 37.6], [0.28, 12.13, 37.6], [2.5, 10.88, 36.4], [1.84, 0.51, 36.41], [4.95, 10.88, 35.56], [5.61, 0.51, 35.56], [1.37, 0.53, 34.38], [2.94, 10.87, 34.38], [6.09, 10.87, 34.38], [4.46, 0.5, 34.37], [0.94, 12.13, 34.34], [3.39, 13.08, 34.34], [0.95, 9.63, 34.36], [3.41, 8.68, 34.35], [5.61, 0.52, 33.17], [4.95, 10.85, 33.16], [1.81, 0.53, 32.3], [2.5, 10.84, 32.28], [4.49, 10.85, 31.18], [6.09, 0.51, 31.15], [3.0, 0.48, 31.15], [1.35, 10.93, 31.08], [4.09, 8.72, 31.05], [0.29, 9.66, 31.04], [4.1, 13.07, 31.18], [0.2, 12.12, 31.1], [2.46, 11.17, 29.89], [1.84, 7.46, 29.97], [4.8, 3.96, 48.45], [5.75, 7.42, 48.46], [1.24, 7.42, 47.29], [3.09, 3.97, 47.29], [6.07, 3.97, 47.43], [4.48, 7.42, 47.43], [0.98, 5.2, 47.45], [3.36, 6.19, 47.45], [0.98, 2.74, 47.45], [3.36, 1.74, 47.45], [5.54, 7.42, 46.1], [5.01, 3.97, 46.1], [1.8, 7.42, 45.28], [2.54, 3.97, 45.29], [4.5, 3.97, 44.08], [6.05, 7.43, 44.08], [2.97, 7.42, 44.09], [1.37, 3.97, 44.09], [4.04, 1.76, 44.08], [0.3, 2.72, 44.08], [4.04, 6.17, 44.08], [0.3, 5.22, 44.08], [2.5, 3.97, 42.89], [1.84, 7.43, 42.89], [4.95, 3.97, 42.04], [5.61, 7.42, 42.04], [1.38, 7.43, 40.84], [2.96, 3.97, 40.84], [6.09, 3.97, 40.84], [4.46, 7.42, 40.84], [0.95, 5.21, 40.84], [3.38, 6.18, 40.84], [0.95, 2.72, 40.84], [3.39, 1.76, 40.84], [5.61, 7.42, 39.65], [4.94, 3.97, 39.65], [1.84, 7.43, 38.8], [2.5, 3.97, 38.8], [4.49, 3.97, 37.6], [6.06, 7.42, 37.6], [2.98, 7.43, 37.6], [1.36, 3.97, 37.6], [4.06, 1.76, 37.6], [0.28, 2.72, 37.6], [4.06, 6.18, 37.6], [0.28, 5.21, 37.6], [2.5, 3.97, 36.4], [1.84, 7.43, 36.41], [4.95, 3.97, 35.56], [5.61, 7.42, 35.56], [1.4, 7.41, 34.38], [2.97, 3.97, 34.4], [6.09, 3.97, 34.36], [4.48, 7.43, 34.36], [0.94, 5.23, 34.37], [3.4, 6.18, 34.35], [0.93, 2.72, 34.37], [3.39, 1.75, 34.37], [5.63, 7.44, 33.15], [4.94, 3.97, 33.16], [1.9, 7.43, 32.33], [2.46, 3.96, 32.39], [4.38, 3.96, 31.16], [6.18, 7.4, 31.15], [3.03, 7.45, 31.09], [1.4, 3.95, 31.1], [4.05, 1.75, 31.2], [0.31, 2.69, 31.02], [4.14, 6.23, 31.07], [0.31, 5.2, 31.09], [2.63, 4.0, 30.04], [1.95, 0.24, 29.89]], "relaxed_positions_A": [[3.39, 5.9, 8.41], [2.05, 0.39, 7.54], [0.6, 2.09, 9.1], [1.41, 4.84, 9.41], [5.99, 6.87, 9.94], [4.62, 1.74, 10.85], [3.13, 4.05, 11.47], [4.64, 6.31, 12.07], [0.0, 1.29, 12.85], [1.57, 3.18, 13.63], [0.0, 5.45, 14.24], [4.67, 0.81, 14.85], [3.11, 2.69, 15.62], [4.65, 4.58, 16.42], [3.11, 6.84, 17.01], [1.54, 2.19, 17.6], [0.0, 4.09, 18.4], [1.57, 5.97, 19.18], [3.11, 1.33, 19.79], [4.67, 3.6, 20.4], [3.11, 5.48, 21.17], [1.54, 0.46, 21.97], [0.0, 2.72, 22.56], [1.54, 4.98, 23.15], [6.18, 6.84, 23.98], [4.6, 1.9, 24.64], [3.03, 4.17, 25.39], [4.67, 6.56, 26.06], [0.18, 1.19, 26.25], [1.56, 2.98, 27.38], [5.58, 4.46, 28.17], [5.03, 0.7, 28.35], [0.28, 12.81, 8.41], [5.16, 7.3, 7.54], [3.71, 9.01, 9.1], [4.52, 11.76, 9.41], [2.88, 13.78, 9.94], [1.51, 8.65, 10.85], [0.03, 10.96, 11.47], [1.53, 13.22, 12.07], [3.11, 8.21, 12.85], [4.67, 10.09, 13.63], [3.11, 12.36, 14.24], [1.57, 7.72, 14.85], [0.0, 9.6, 15.62], [1.54, 11.5, 16.42], [0.0, 13.76, 17.01], [4.65, 9.1, 17.6], [3.11, 11.0, 18.4], [4.67, 12.88, 19.18], [0.0, 8.24, 19.79], [1.57, 10.51, 20.4], [0.0, 12.39, 21.17], [4.65, 7.38, 21.97], [3.11, 9.64, 22.56], [4.65, 11.9, 23.15], [3.14, 13.8, 23.89], [1.48, 8.8, 24.7], [5.99, 10.97, 25.52], [1.65, 13.04, 25.84], [3.24, 8.65, 26.5], [4.53, 10.36, 27.84], [2.88, 12.72, 28.38], [0.45, 7.12, 28.09], [4.79, 10.88, 48.48], [5.74, 0.51, 48.48], [1.23, 0.51, 47.31], [3.08, 10.88, 47.31], [6.06, 10.88, 47.45], [4.47, 0.51, 47.45], [0.97, 12.11, 47.47], [3.35, 13.1, 47.47], [0.97, 9.65, 47.47], [3.35, 8.65, 47.47], [5.53, 0.51, 46.12], [5.0, 10.88, 46.12], [1.79, 0.51, 45.31], [2.53, 10.88, 45.31], [4.5, 10.88, 44.1], [6.04, 0.51, 44.1], [2.96, 0.51, 44.11], [1.36, 10.88, 44.11], [4.03, 8.67, 44.11], [0.29, 9.63, 44.11], [4.03, 13.09, 44.1], [0.29, 12.13, 44.11], [2.49, 10.88, 42.91], [1.83, 0.51, 42.91], [4.94, 10.88, 42.06], [5.6, 0.51, 42.06], [1.37, 0.51, 40.87], [2.95, 10.88, 40.87], [6.08, 10.88, 40.87], [4.46, 0.51, 40.87], [0.94, 12.13, 40.87], [3.38, 13.09, 40.87], [0.94, 9.63, 40.87], [3.38, 8.67, 40.87], [5.6, 0.51, 39.67], [4.94, 10.88, 39.67], [1.83, 0.51, 38.82], [2.49, 10.88, 38.82], [4.48, 10.88, 37.62], [6.06, 0.51, 37.62], [2.97, 0.51, 37.62], [1.35, 10.88, 37.62], [4.05, 8.67, 37.63], [0.27, 9.64, 37.62], [4.05, 13.09, 37.62], [0.27, 12.12, 37.63], [2.49, 10.88, 36.43], [1.83, 0.51, 36.43], [4.94, 10.88, 35.58], [5.6, 0.51, 35.58], [1.36, 0.53, 34.39], [2.93, 10.87, 34.38], [6.08, 10.87, 34.39], [4.46, 0.51, 34.38], [0.93, 12.12, 34.37], [3.39, 13.08, 34.37], [0.94, 9.63, 34.39], [3.4, 8.68, 34.38], [5.61, 0.52, 33.19], [4.93, 10.85, 33.18], [1.82, 0.53, 32.34], [2.47, 10.85, 32.31], [4.46, 10.87, 31.18], [6.1, 0.51, 31.14], [2.99, 0.49, 31.16], [1.34, 10.93, 31.09], [4.06, 8.73, 31.08], [0.28, 9.66, 31.06], [4.09, 13.08, 31.21], [0.19, 12.11, 31.12], [2.47, 11.17, 29.93], [1.81, 7.44, 30.01], [4.79, 3.96, 48.48], [5.74, 7.42, 48.48], [1.23, 7.42, 47.31], [3.08, 3.97, 47.31], [6.06, 3.96, 47.45], [4.47, 7.42, 47.45], [0.97, 5.2, 47.47], [3.35, 6.19, 47.47], [0.97, 2.73, 47.47], [3.35, 1.74, 47.47], [5.53, 7.42, 46.12], [5.0, 3.97, 46.12], [1.79, 7.42, 45.31], [2.53, 3.97, 45.31], [4.5, 3.97, 44.1], [6.04, 7.42, 44.1], [2.96, 7.42, 44.11], [1.36, 3.97, 44.11], [4.03, 1.76, 44.11], [0.29, 2.72, 44.11], [4.03, 6.17, 44.1], [0.29, 5.22, 44.11], [2.49, 3.97, 42.91], [1.83, 7.42, 42.91], [4.94, 3.97, 42.06], [5.6, 7.42, 42.06], [1.37, 7.42, 40.87], [2.95, 3.97, 40.87], [6.08, 3.97, 40.87], [4.46, 7.42, 40.87], [0.94, 5.21, 40.87], [3.38, 6.18, 40.87], [0.94, 2.72, 40.87], [3.38, 1.76, 40.87], [5.6, 7.42, 39.67], [4.94, 3.97, 39.67], [1.83, 7.42, 38.82], [2.49, 3.97, 38.82], [4.48, 3.97, 37.62], [6.06, 7.42, 37.62], [2.97, 7.42, 37.62], [1.35, 3.97, 37.62], [4.05, 1.76, 37.63], [0.27, 2.72, 37.62], [4.05, 6.18, 37.62], [0.27, 5.21, 37.63], [2.49, 3.97, 36.43], [1.83, 7.42, 36.43], [4.94, 3.97, 35.58], [5.6, 7.42, 35.58], [1.38, 7.41, 34.39], [2.97, 3.97, 34.4], [6.08, 3.97, 34.38], [4.47, 7.43, 34.37], [0.93, 5.23, 34.4], [3.4, 6.18, 34.39], [0.92, 2.71, 34.4], [3.38, 1.75, 34.39], [5.63, 7.45, 33.18], [4.93, 3.98, 33.19], [1.9, 7.43, 32.36], [2.44, 3.96, 32.43], [4.37, 3.96, 31.17], [6.18, 7.41, 31.16], [3.02, 7.45, 31.1], [1.39, 3.96, 31.13], [4.02, 1.77, 31.24], [0.31, 2.7, 31.05], [4.14, 6.24, 31.1], [0.3, 5.21, 31.12], [2.64, 4.03, 30.08], [1.91, 0.26, 29.94]], "largest_force_eV_per_A": 0.045}, "notes_on_the_results": {"warnings": ["In the slab of ZrSiO₄, the elements' potentials have shifted from the bulk's by amounts that differ by 0.47 eV, and their mean places its edges.", "The joined cell has rearranged, moving an atom of Te in Cu₂CdSnTe₄ by 1.4 Å, and another search could end elsewhere.", "The crystals have begun to react or mix, and the values include that. These atoms have lost at least half of their shortest bonds to their own crystal, and are bonded to the other: 1 Te of Cu₂CdSnTe₄ (from Cu to O)."]}, "run_times": ["structure search with the learned potential PET-MAD and D3 (208 atoms): 684 s on 16 vCPUs (AMD EPYC).", "r²SCAN+rVV10 potentials and edges of a bulk crystal in our DFT code, 2 runs (8 to 12 atoms): 5 to 8 s each on 16 vCPUs (AMD EPYC).", "HSE06 band edges of a bulk crystal in our DFT code, 2 runs (8 to 12 atoms): 9 to 22 s each on 16 vCPUs (AMD EPYC, Intel Xeon).", "r²SCAN+rVV10 relaxation of a slab in our DFT code, 5 runs (64 to 208 atoms): 103 to 3,898 s each on 16 vCPUs (AMD EPYC, Intel Xeon).", "r²SCAN+rVV10 single point of a slab in our DFT code, 5 runs (64 to 208 atoms): 51 to 602 s each on 16 vCPUs (AMD EPYC, Intel Xeon)."]}